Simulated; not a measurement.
{"formula": "SrReON2", "space_group": "P1", "property": "Bader charges", "method": {"name": "r²SCAN, with Bader's analysis of the density", "program": "our DFT code", "known_error": "In our tests on over 100 crystals, our DFT code's and VASP's mean charges of an element differed by 0.01 e in the median, and by about 0.3 e at most, in perchlorates, where our DFT code's match a calculation with all the electrons."}, "notes": ["Sites are numbered by element in the order of the structure's list, and are given only where an element's atoms differ by 0.05 e or more.", "A Bader charge is not an oxidation state: in a salt it's usually smaller, and in an alloy it also counts how the atoms share the space.", "Our own script averages the atoms' charges, and gives any maximum of the density on a bond between two like atoms of a non-metal or metalloid to those atoms.", "Electrons between the atoms, as in an electride, count as an atom's unless the density has a maximum there.", "The values leave out spin–orbit coupling."], "structure": {"cell": {"a": 5.584, "b": 5.576, "c": 9.637, "alpha": 73.32, "beta": 73.24, "gamma": 60.15}, "sites": [["Sr", "1a", 0, 0, 0], ["Sr", "1a", 0.2244, 0.255, 0.2505], ["Sr", "1a", 0.4667, 0.5265, 0.4846], ["Sr", "1a", 0.7443, 0.7691, 0.7362], ["Re", "1a", 0.1083, 0.1317, 0.6399], ["Re", "1a", 0.3646, 0.4035, 0.8615], ["Re", "1a", 0.6401, 0.6092, 0.1059], ["Re", "1a", 0.8216, 0.9059, 0.362], ["O", "1a", 0.0027, 1.0065, 0.4887], ["O", "1a", 0.0057, 0.5107, 0.4865], ["O", "1a", 0.24, 0.7722, 0.2408], ["O", "1a", 0.4961, 0.0043, 0.9908], ["N", "1a", 0.2317, 0.7703, 0.746], ["N", "1a", 0.2361, 0.2654, 0.7429], ["N", "1a", 0.4961, 0.5091, 0.9911], ["N", "1a", 0.5005, 1.0031, 0.4958], ["N", "1a", 0.7375, 0.27, 0.7379], ["N", "1a", 0.7333, 0.2592, 0.2436], ["N", "1a", 0.7439, 0.7596, 0.2435], ["N", "1a", 0.9925, 0.5073, 0.9946]], "relaxed_in": "r²SCAN", "starting_structure": "a guess, made by putting other elements into another crystal's structure, and relaxing or resizing it with learned potentials"}, "values": {"mean_charges_e": {"Sr": 1.59, "Re": 2.4, "O": -1.3, "N": -1.34}, "charges_of_unlike_sites_e": {"Re1": 2.38, "Re2": 2.28, "Re3": 2.41, "Re4": 2.51, "N1": -1.31, "N2": -1.34, "N3": -1.34, "N4": -1.34, "N5": -1.36, "N6": -1.37, "N7": -1.36, "N8": -1.32}, "mean_basin_volumes_Å3": {"Sr": 15.2, "Re": 10.0, "O": 12.0, "N": 12.1}}, "ground_state": {"method": "r²SCAN", "program": "our DFT code", "energy_above_hull_meV_per_atom": 31, "magnetic_order": "none"}, "run_times": {"this_property": ["Our DFT code, r²SCAN single point with Bader charges (20 atoms, 405 k-points): 30 s on 16 vCPUs (AMD EPYC)."]}}